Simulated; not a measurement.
{"formula": "Y5Ni3", "space_group": "P6_3/mcm", "property": "orbital make-up of the electronic states", "method": {"name": "r²SCAN, with Löwdin's projections of the states", "program": "our DFT code", "known_error": "In our tests on 61 crystals, our DFT code and VASP agreed within 0.05 eV on a centre and 1 point on a share nine times in ten, but another choice of orbitals often changes a share by 10 to 60% of itself, and typically moves a centre by 0.1 eV, or by 0.3 for an early metal's d and 0.7 for a metal's p."}, "notes": ["Our DFT code projects the states on free atoms' orbitals, made orthogonal by Löwdin's method, and our own script averages over energy, so counts and shares are approximate.", "A shell's centre is the mean energy of the middle 80% of its filled states, over all its element's atoms, and its marks are the means around their 10% and 90% points. Its count includes its share of the bonds, so a formally empty shell has one too.", "Energies are from the Fermi level, and states are counted down to −12 eV, or −17 for Y 4d. A shell may have gaps between its marks, so its centre is a mean and needn't be a level. Weight in a distant band can pull a mark far out, and the centre too.", "Densities of states are of both spins, and are converged to about 5%, except beside narrow peaks and in dips. Those at the Fermi level are averaged over about 0.1 eV, so beside a steep edge they take in its tail.", "The rest of the states lies in shells that aren't named, such as most elements' outer s, or in no orbital, as between the atoms. Most metals' empty p shells aren't projected on, so their neighbours' counts and shares take in part of that weight.", "The d shell of Y is wide enough to take in part of the neighbours' states, so its weight in the filled states and at the Fermi level can be too high."], "structure": {"cell": {"a": 8.194, "c": 6.214}, "sites": [["Y", "4d", "1/3", "2/3", 0], ["Y", "6g", 0.2486, 0, 0.25], ["Ni", "6g", 0.6016, 0, 0.25]], "relaxed_in": "r²SCAN", "starting_structure": "a guess, made by putting other elements into another crystal's structure, and relaxing or resizing it with learned potentials"}, "values": {"filled_shells": {"Y 4d": {"electrons_per_atom": 2.1, "centre_eV": -1.73, "lower_mark_eV": -3.4, "upper_mark_eV": -0.2}, "Ni 3d": {"electrons_per_atom": 8.9, "centre_eV": -1.92, "lower_mark_eV": -2.5, "upper_mark_eV": -1.3}}, "states_at_the_fermi_level_per_eV_per_atom": 0.96, "mean_states_per_eV_per_atom_in_ranges_from_the_fermi_level": {"−1.5 to 0 eV": 0.78, "−0.3 to 0 eV": 0.8, "0 to 0.3 eV": 1.03, "0 to 1.5 eV": 1.2}, "shares_at_the_fermi_level_percent": {"Y 4d": 68, "Ni 3d": 13, "the rest": 19}, "states_at_the_fermi_level_per_eV_per_atom_of_its_element": {"Y 4d": 1.04, "Ni 3d": 0.34}}, "ground_state": {"method": "r²SCAN", "program": "our DFT code", "energy_above_hull_meV_per_atom": 87, "magnetic_order": "none"}, "notes_on_the_results": {"notes": ["Within 1.5 eV of the Fermi level the density of states, per eV and atom and averaged over about 0.1 eV, is highest (1.44) at +0.75 eV. Within 1.5 eV of the Fermi level it is lowest (0.42) at −0.85 eV."]}, "run_times": {"this_property": ["Our DFT code, r²SCAN single point with density of states (16 atoms, 150 k-points, 1,100-point k-mesh for the density of states): 22 s on 16 vCPUs (AMD EPYC)."]}}